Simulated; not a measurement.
{"series": "Adsorption of O on fluorinated SiO₂", "what_changes": "its form and face", "about": "These values are gathered from the members' own records, and the series may have further members that aren't given here. A pair of members is compared in the methods that have both. The methods disagree on it if two put it in opposite orders, each by more than any stated margin, and it's otherwise too close to tell if one is within that margin. Signs are counted likewise. A percentage is null where the mean size is within the margin. Agreement between methods doesn't show that they're right.", "quantities": [{"quantity": "adsorption energy, in eV", "methods_and_checks": ["Plane-wave PAW DFT, with one adsorbate in a periodic slab's cell. A learned potential proposed the poses, r²SCAN+rVV10 relaxed the best, and the other functionals took its lowest structure, which they relaxed again on metals and left as it was elsewhere, so another form may be lower in them. Each value is for the lowest structure found in which the adsorbate stays whole, counted from the clean slab and the free adsorbate, and is negative for binding. A member that reacted in every start, or in effect in its lowest structure, is missing. Reactions weren't searched for and no barrier was calculated, so a member with no remark on a lower product may be only metastable too. Members can also differ in their cell, as each one's coverage shows, and unlike surfaces in their slab's thickness and in how fully they're ended."], "members": [{"member": "α-quartz SiO₂(0001) with 9.7 F per nm²", "note": "0.7 per nm²; O bonded to the surface's Si at 1.65 Å, with 1 Si–O bond of the slab opened, reaching below the outermost atoms; its class is unchecked against measurements", "r²SCAN+rVV10": -1.02, "rev-vdW-DF2": -1.43, "RPBE-D3": -1.08, "HSE06-D3": -0.81, "ωB97M-V": -0.91}, {"member": "α-cristobalite SiO₂(101) with 4.9 F per nm²", "note": "0.6 per nm²; O bonded to the surface's Si at 1.65 Å, with 1 Si–O bond of the slab opened, reaching below the outermost atoms; its class is unchecked against measurements", "r²SCAN+rVV10": -1.08, "rev-vdW-DF2": -1.44, "RPBE-D3": -1.08, "HSE06-D3": -0.84, "ωB97M-V": -0.96}, {"member": "amorphous SiO₂ with 4.1 F per nm²", "note": "0.7 per nm²; O bonded to the surface's Si at 1.66 Å, with 1 Si–O bond of the slab opened, reaching below the outermost atoms; counted from a metastable form of the clean slab; its class is unchecked against measurements; its own record has a doubt", "r²SCAN+rVV10": -1.6, "rev-vdW-DF2": -1.96, "RPBE-D3": -1.62, "HSE06-D3": -1.43, "ωB97M-V": -1.49}], "agreement": {"margin": 0.05, "all methods": {"on_each_member's_sign": {"agree": 3, "disagree": 0}, "on_each_pair's_order": {"agree": 2, "disagree": 0, "too_close_to_tell": 1}}, "rev-vdW-DF2 against r²SCAN+rVV10": {"on_each_member's_sign": {"agree": 3, "disagree": 0}, "on_each_pair's_order": {"agree": 2, "disagree": 0, "too_close_to_tell": 1}, "mean_difference": -0.377, "mean_absolute_difference_as_percent_of_the_mean_size": 30.5, "mean_absolute_difference_in_changes_between_members_as_percent_of_their_mean_size": 8.6}, "RPBE-D3 against r²SCAN+rVV10": {"on_each_member's_sign": {"agree": 3, "disagree": 0}, "on_each_pair's_order": {"agree": 2, "disagree": 0, "too_close_to_tell": 1}, "mean_difference": -0.0267, "mean_absolute_difference_as_percent_of_the_mean_size": 2.2, "mean_absolute_difference_in_changes_between_members_as_percent_of_their_mean_size": 10.3}, "HSE06-D3 against r²SCAN+rVV10": {"on_each_member's_sign": {"agree": 3, "disagree": 0}, "on_each_pair's_order": {"agree": 2, "disagree": 0, "too_close_to_tell": 1}, "mean_difference": 0.207, "mean_absolute_difference_as_percent_of_the_mean_size": 16.8, "mean_absolute_difference_in_changes_between_members_as_percent_of_their_mean_size": 12.1}, "ωB97M-V against r²SCAN+rVV10": {"on_each_member's_sign": {"agree": 3, "disagree": 0}, "on_each_pair's_order": {"agree": 2, "disagree": 0, "too_close_to_tell": 1}, "mean_difference": 0.113, "mean_absolute_difference_as_percent_of_the_mean_size": 9.2, "mean_absolute_difference_in_changes_between_members_as_percent_of_their_mean_size": 1.7}}}]}